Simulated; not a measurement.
{"reaction": "CuI + (CH3)2NNH2 → Cu(CH3N(CH3)NH) + HI", "what": "Protolysis in the gas: the CH3N(CH3)NH of (CH3)2NNH2 takes the place of I on Cu, and that leaves with its H.", "about": "One reaction of two uncharged molecules in the gas. The first is a precursor for atomic layer or chemical vapour deposition, a fragment of one or the product of its earlier exchanges, and the other a co-reactant, etchant, by-product or radical that it may meet. Such reactions run where doses overlap, and are only analogues of those on a surface. The reaction was listed by rule, so the same pair may react faster in another way, and its molecules may never have been made. Each is taken as a monomer, though some, such as BH3 and many of Al's, dimerise. Formulas show which atoms are joined, and no multiple bonds.", "method": {"program": "PySCF 2.15.1, in Gaussian basis sets with density fitting. Elements beyond Kr have scalar-relativistic core potentials, and lighter ones no relativity.", "search": "The learned potential OrbMol-v2 searched each molecule's shapes, conformers and spins. It sought the path from random guesses with the bonds half made, and by drawing the free molecules together, and followed each saddle down on both sides. Isomers of one complex are taken to interconvert freely.", "structures": "The lowest few forms of each molecule and the lowest path's saddles were relaxed in ωB97X-D3(BJ), in def2-TZVP with def2-SVP on C and H. So were that path's intermediates, and the reactants' complex and the deepest one where the potential binds them by over 34 kJ/mol, in one whole spin. That functional also gave the harmonic vibrations (by finite differences), the dipoles, the Mayer bond orders and the Hirshfeld charges, whose free atoms are spherical, spin-restricted Hartree–Fock ones.", "energies": "Single points on those structures in def2-TZVPD, with no counterpoise correction. ωB97M-V is the main method, and each molecule has the spin that is lowest in it. Open shells are unrestricted, and so is a singlet saddle, pair's complex or molecule with a partly filled d shell, where ωB97X-D3(BJ) finds that lower. Those states were tested for stability only in that functional, from which the others start. The d⁰ molecules of Cr, Ru and Os were tested too, unless a doubt says otherwise, but are taken as open shells only where all four functionals prefer that by 8 kJ/mol or more, since exact exchange favours it. Other singlet molecules are restricted and untested. r²SCAN has no exact exchange, and usually puts barriers too low. Spin–orbit coupling is left out, but for the levels of free O, OH and halogen atoms, which are from separate first-order PBE0 runs in our DFT code.", "CCSD(T)": "On restricted Hartree–Fock orbitals with a frozen core, in def2-TZVPP, plus MP2's change on going to def2-QZVPP. It isn't extrapolated to a complete basis. Transition metals' outer s and p shells, and the d shells of Ga to Br and In to I, are correlated in these valence bases with no counterpoise correction, which overbinds their saddles and complexes (by up to 26 kJ/mol, or 39%, in a few tests in MP2).", "thermal_terms": "Ideal gases at 1 bar, of rigid rotors with unscaled harmonic vibrations, each in one conformer. The entropy of modes under about 100 cm⁻¹ is damped by Grimme's formula. All the methods share these terms.", "rates": "Transition-state theory from the free reactants over each saddle, with Eckart's tunnelling. That is in series with their meeting, as hard spheres 5 Å across, and with the products' parting, by detailed balance with such a meeting (or for a single product, with its falling apart at kT/h). They're forward rates, in the limit of high pressure, with any complex in a steady state. An error of 10 kJ/mol changes one eightfold at 300 °C. The shared entropies' error can be tenfold too, and isn't in the spread."}, "known_errors": ["Against measurements on small molecules, ωB97M-V missed three of our five marks. Its reaction enthalpies are off by 7 kJ/mol on average (8%) in 27 cases with no transition metal, which passed, and by 20 (24%) in 14 with one, which missed. Its 16 rates of abstraction are off threefold on average, which passed. Its 12 other rates are off twentyfold, and their changes between like cases by 106%, which missed. The worst are its only two of transition metals: Ti(NMe2)4 with NH3 is ten million times too slow, for no known reason, and Fe(CO)4 with H2, which changes spin, 20,000 times too fast. Its 20 activation energies are off by 7 kJ/mol (42%), which missed. In that order CCSD(T), which lacks that Ti case, is off by 6%, 16%, elevenfold, eightfold and 21%. Four more cases have no calculated rate. Nearly all the rates are of silanes and germanes, and none is of Mo, W, Ru, Rh or Ir, nor of an exchange between centres, a silylation, an addition to an oxo or a transfer of O.", "In 47 random cases with a rate, most of them small, a separate search from other random starts gave one over ten times higher in 1 (2%), by 300,000 times, and over ten times lower in 2.", "DFT refines only the potential's lowest saddle for a stage, unless that fails. "], "molecules": {"CuI": {"spin": "singlet", "reacting_bonds": ["Cu–I 2.37 Å, order 1.04"], "charges_e": ["Cu +0.36"], "dipole_D": 5.15, "symmetry_number": 1}, "(CH3)2NNH2": {"spin": "singlet", "reacting_bonds": ["H–N 1.01 Å, order 0.99"], "dipole_D": 1.7, "symmetry_number": 1}, "Cu(CH3N(CH3)NH)": {"spin": "singlet", "reacting_bonds": ["Cu–N 1.88 Å, order 0.96; summed over that group's 2 donor atoms, 1.05"], "charges_e": ["Cu +0.27"], "dipole_D": 2.84, "symmetry_number": 1}, "HI": {"spin": "singlet", "reacting_bonds": ["H–I 1.61 Å, order 0.99"], "dipole_D": 0.51, "symmetry_number": 1}}, "reaction_enthalpy_at_298_K_kJ_mol": {"ωB97M-V": 164.3, "PW6B95-D3(BJ)": 151.8, "PBE0-D3(BJ)": 152.6, "r²SCAN-D4": 122.2, "CCSD(T)": 146.7, "range": "42.1 kJ/mol, 29% of their mean size", "signs": "agree"}, "of_which_zero_point_kJ_mol": -17.4, "reaction_entropy_at_298_K_J_mol_K": -9.4, "ωB97M-V_reaction_free_energy_at_1_bar_kJ_mol": {"100 °C": 167.9, "200 °C": 168.9, "300 °C": 169.7, "400 °C": 170.5}, "paths": [{"whole_spin": "singlet", "tries": 64, "path": "The lowest found. A lower one may exist.", "stages": [{"no_barrier": "On the potential the free products can fall together into the reactants' complex with no barrier. ωB97X-D3(BJ) single points at 23 places on that approach, from +1 to -367 kJ/mol over those molecules in their lowest spins, show none over 4 kJ/mol, though one between two of them wouldn't show, and that functional and basis tend to bind more than ωB97M-V does."}], "lowest_complexes_found": [{"what": "the reactants' complex", "enthalpy_over_the_free_reactants_at_298_K_kJ_mol": {"ωB97M-V": -148.8, "PW6B95-D3(BJ)": -145.0, "PBE0-D3(BJ)": -152.0, "r²SCAN-D4": -174.1, "range": "29.1 kJ/mol, 19% of their mean size", "signs": "agree"}, "entropy_at_298_K_J_mol_K": -156.8, "parting": ["Cu–I 2.38 Å, order 1.03", "H–N 1.02 Å, order 0.95"], "forming": ["Cu–N 1.97 Å, order 0.53", "H–I 4.83 Å, order 0.00"], "charge_on_the_first_reactants_atoms_e": -0.25}]}], "rates": {"no_saddle": "The methods enter only by the reaction's free energy, so their agreement says nothing of the rate's error.", "°C": [100, 200, 300, 400], "log10_rate_constant_cm3_per_molecule_and_s": {"ωB97M-V": [-33.1, -28.1, -24.9, -22.7], "PW6B95-D3(BJ)": [-31.3, -26.8, -23.8, -21.7], "PBE0-D3(BJ)": [-31.4, -26.9, -23.9, -21.8], "r²SCAN-D4": [-27.2, -23.5, -21.1, -19.4], "CCSD(T)": [-30.6, -26.2, -23.3, -21.3], "range": [5.9, 4.6, 3.8, 3.3]}, "ωB97M-V_log10_chance_per_collision": [-23.6, -18.7, -15.5, -13.3], "ωB97M-V_limited_at_300_°C_by": "the products' parting, so this is only a ceiling, and the need to line up can make the real rate far lower"}, "doubts": ["Some of these results are doubtful; see the notes after them."], "notes_on_the_results": {"doubts": ["At 100 °C and 1 bar a complex's free energy in ωB97M-V is 89 kJ/mol under both the free reactants' and the products'. So once collisions have cooled it the pair can be held there, and the products may come far more slowly than this rate, which counts only free reactants."]}, "run_times": ["search over shapes, conformers and spins, with the learned potential OrbMol-v2, 4 runs (2 to 12 atoms): 7 to 38 s each on 4 vCPUs (AMD EPYC, Intel Xeon).", "ωB97X-D3(BJ) relaxations and vibrations, and single points in four functionals, in PySCF (2 atoms): 67 s on 16 vCPUs (AMD EPYC).", "ωB97X-D3(BJ) relaxations and vibrations, and single points in four functionals, in PySCF, 2 runs (2 to 12 atoms): 11 to 291 s each on 4 vCPUs (AMD EPYC).", "ωB97X-D3(BJ) relaxations and vibrations, and single points in four functionals, in PySCF (12 atoms): 410 s on 8 vCPUs (Intel Xeon).", "search for a reaction's path, with the learned potential OrbMol-v2 (14 atoms): 256 s on 16 vCPUs (AMD EPYC).", "ωB97X-D3(BJ) single points along a path, in PySCF (14 atoms): 531 s on 8 vCPUs (AMD EPYC).", "ωB97X-D3(BJ) relaxation of a complex, its vibrations, and single points in four functionals, in PySCF (14 atoms): 1,058 s on 8 vCPUs (AMD EPYC).", "CCSD(T) in a triple-zeta basis, and MP2 in that and a quadruple-zeta one, in PySCF, 2 runs (2 atoms): 5 to 81 s each on 4 vCPUs (AMD EPYC).", "CCSD(T) in a triple-zeta basis, and MP2 in that and a quadruple-zeta one, in PySCF (12 atoms): 357 s on 8 vCPUs (AMD EPYC).", "CCSD(T) in a triple-zeta basis, and MP2 in that and a quadruple-zeta one, in PySCF (12 atoms): 1,048 s on 16 vCPUs (Intel Xeon)."]}